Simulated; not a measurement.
{"material": "I4/mcm Ta₂Si(101) on P4/nmm LiOH(001)", "family": "metals on semiconductors and insulators", "design": {"substrate": "LiOH", "film": "Ta2Si", "fit": 1}, "method": "One abrupt interface between two stoichiometric slabs in vacuum, at 0 K, with the film strained to the substrate. Indices are on the axes of each space group's standard setting. Each crystal was relaxed beforehand in r²SCAN+rVV10 in VASP. The learned potential PET-MAD ranked its faces and endings, and with D3 chose the arrangement, and but for magnetic metals and some other magnets set the film's thinning and inner displacements and each slab's far face, which DFT holds as they are. r²SCAN+rVV10 in our DFT code (PAW, 480 eV, dipole correction) relaxed up to 6 Å on each side of the interface, and the same atoms of each slab alone, for up to three pairs of endings. The values are those of the pair with the highest work of separation less the cost of its two cuts, which is the potential's less what the bare slabs gain in DFT. Band edges are those of the unstrained bulk crystals in HSE06, plus any spin–orbit shift from r²SCAN in VASP, lined up by the atoms' potentials in each slab's middle, and followed to the interface along any field there.", "check_against_measurements": {"summary": "The barriers were compared with published measurements on 249 pairs, whatever face was measured and with a pair's two barriers related by its measured gap, and were 0.45 eV off for electrons and 0.53 for holes (root mean square), with the largest misses on wide gaps. Their differences between two substrates under one metal beat predicting none, though for electrons only narrowly without the gaps of over 5 eV, but those between two metals on one substrate didn't: they were 0.44 eV off against 0.38, though 70% of those measured at 0.2 eV or more had the right sign. The works were compared with those of 62 pairs, mostly from liquid drops on ceramics or glass and then raised by 28% (the median by which the solid metals' calculated surface energies exceed their liquids' measured surface tensions), and were 0.76 J/m² too high on average, most of all on nitrides, SiC and diamond, and their differences were worse than predicting none (1.04 against 0.54 J/m²). The dipole is unchecked. Where two metals' barriers were calculated to differ by 0.65 eV or more, the measured difference was typically a third of that, so a ranking of metals is the calculation's, and may not hold in real contacts. The 25 electron barriers that were calculated at 0.6 eV or less, with 1.5 eV or more for holes, were 0.5 eV too low on average. About a fifth of the library was added after this comparison: most of its magnets, ordered alloys and semimetals, every crystal of over 24 atoms, and those with Pr, Nd or a noble gas. Eleven electron barriers with those metals, seven of them Cr's, were then 0.77 eV off, or 0.43 without Cr on BN, which was 2.2 eV too low. Three more were stopped unfinished.", "properties": {"electron barrier": {"bar": "missed, with an error in a change of substrate of 0.63 eV, against a bar of 0.40 and 1.31 for predicting no change", "least_change_taken_as_resolved": "0.65 eV"}, "hole barrier": {"bar": "missed, with an error in a change of substrate of 0.80 eV, against a bar of 0.40 and 1.71 for predicting no change", "least_change_taken_as_resolved": "0.8 eV"}}, "failed": {"a barrier's change between two metals on one substrate": "an error of 0.44 eV, against a bar of 0.40 and 0.38 for predicting no change", "work of separation": "an error in a change of 1.04 J/m², against a bar of 0.45 and 0.54 for predicting no change"}}, "known_limit": "Against measurements of liquid metals on crystals with a gap, this method's works of separation did worse than predicting no change. They are those of ideal, clean faces, and can be many times the measured ones, above all on diamond, SiC and nitrides.", "warnings": ["Nothing tests how far the two crystals would react in time, or whether this interface could be grown. Other faces, endings or oxygen contents can give very different values."], "caution": "Some of these results are doubtful; see the notes after them.", "substrate": {"formula": "LiOH", "space_group": "P4/nmm", "lattice_lengths_A": [3.505, 3.505, 4.086], "face": "(001)", "cells_in_the_ending": 1, "outer_planes_before_relaxing": "H, O at 1.0 Å, Li₂ at 1.8 Å, O at 2.6 Å", "on_the_relaxed_bare_face": "each element's outermost atom lies at a depth of 0.0 Å for H, 1.0 Å for O and 1.8 Å for Li", "hse06_gap_eV": 6.19, "r2scan_rvv10_gap_without_spin_orbit_coupling_eV": 4.93, "spin_orbit_coupling_included": false, "bare_ionisation_energy_eV": 6.0, "bare_electron_affinity_eV": -0.19}, "film": {"formula": "Ta2Si", "space_group": "I4/mcm", "lattice_lengths_A": [6.152, 6.152, 5.042], "face": "(101)", "cells_in_the_ending": 1, "outer_planes_before_relaxing": "Ta, Si at 0.3 Å, Ta at 0.7 Å, Ta at 1.9 Å", "on_the_relaxed_bare_face": "each element's outermost atom lies at a depth of 0.0 Å for Si and 0.0 Å for Ta", "note": "The lattice lengths are the unstrained crystal's, and the bare levels the strained film's.", "bare_work_function_eV": 4.04}, "fit": "3 cells of Ta₂Si(101) on 6 of LiOH(001), with [10-1] along [120], in 73.7 Å² and 234 atoms; the film is strained by +4.9% and −4.3% in the plane and +0.0% along its normal", "values": {"electron_barrier_eV": 0.69, "hole_barrier_eV": 5.5, "work_of_separation_J_per_m2": 0.64, "shortest_distance_across_A": 2.15, "interface_dipole_eV": 3.54}, "standard_errors": {}, "definitions": {"electron_barrier_eV": "The substrate's conduction edge less the Fermi level.", "hole_barrier_eV": "The Fermi level less the substrate's valence edge.", "work_of_separation_J_per_m2": "The energy to part the interface into two relaxed slabs, with the film still strained.", "shortest_distance_across_A": "The shortest distance between an atom of the substrate and one of the film.", "interface_dipole_eV": "How far joining raises the film's levels against the substrate's, from where a common vacuum level puts them."}, "search": ["the learned potential PET-MAD, with D3's dispersion, relaxed 32 placings, and has a work of separation of 1.06 J/m² for this one", "LiOH ends, before relaxing and in one cell of its face, in H, O at 1.0 Å, Li₂ at 1.8 Å, O at 2.6 Å", "Ta₂Si ends, before relaxing and in one cell of its face, in Ta, Si at 0.3 Å, Ta at 0.7 Å, Ta at 1.9 Å"], "other_endings": [], "bonding": "shortest distance across 2.15 Å (Ta–O, the film's atom first); contacts within 1.17 times their covalent radii and 0.7 Å of both atoms' shortest: Ta–O 6.8 per nm² at 2.15–2.73 Å, Ta–H 2.7 per nm² at 2.31–2.35 Å, Ta–Li 1.4 per nm² at 3.42 Å", "structure": {"cell_A": [[3.505, 7.009, 0.0], [-7.009, 7.009, 0.0], [0.0, 0.0, 44.8]], "symbols": "H O Li Li O H H O Li Li O H H O Li Li O H H O Li Li O H H O Li Li O H H O Li Li O H H O Li Li O H H O Li Li O H H O Li Li O H H O Li Li O H H O Li Li O H H O Li Li O H H O Li Li O H H O Li Li O H H O Li Li O H H O Li Li O H H O Li Li O H H O Li Li O H H O Li Li O H H O Li Li O H H O Li Li O H H O Li Li O H H O Li Li O H H O Li Li O H H O Li Li O H H O Li Li O H H O Li Li O H H O Li Li O H H O Li Li O H H O Li Li O H Ta Si Ta Ta Si Ta Ta Si Ta Ta Si Ta Ta Si Ta Ta Si Ta Ta Si Ta Ta Si Ta Ta Si Ta Ta Si Ta Ta Si Ta Ta Si Ta Ta Si Ta Ta Si Ta Ta Si Ta Ta Si Ta Ta Si Ta Ta Si Ta", "substrate_atoms": 180, "positions_from_the_learned_potential_A": [[-3.5, 5.25, 6.88], [-3.5, 5.25, 7.83], [0.0, 10.51, 8.67], [-1.75, 5.25, 8.67], [-1.75, 3.5, 9.52], [-1.76, 3.49, 10.47], [-3.51, 5.25, 10.95], [-3.5, 5.26, 11.91], [-0.0, 10.51, 12.75], [-1.75, 5.26, 12.75], [-1.75, 3.5, 13.6], [-1.75, 3.5, 14.56], [-3.5, 5.26, 15.03], [-3.5, 5.26, 16.0], [-0.0, 10.51, 16.84], [-1.75, 5.26, 16.84], [-1.75, 3.5, 17.68], [-1.75, 3.5, 18.65], [-3.5, 5.26, 19.12], [-3.5, 5.26, 20.08], [-0.0, 10.51, 20.93], [-1.75, 5.26, 20.93], [-1.75, 3.5, 21.77], [-1.91, 3.61, 22.71], [-3.26, 5.18, 22.98], [-3.41, 5.21, 23.92], [-0.11, 10.51, 24.76], [-1.82, 5.04, 25.04], [-1.84, 3.31, 25.76], [-2.49, 2.91, 26.39], [-3.5, 8.75, 6.88], [-3.5, 8.76, 7.83], [-3.5, 7.01, 8.67], [-1.75, 8.76, 8.67], [-1.75, 7.01, 9.52], [-1.76, 7.0, 10.47], [-3.51, 8.76, 10.95], [-3.5, 8.76, 11.91], [-3.5, 7.01, 12.75], [-1.75, 8.76, 12.75], [-1.75, 7.01, 13.6], [-1.75, 7.01, 14.56], [-3.5, 8.76, 15.03], [-3.5, 8.76, 16.0], [-3.5, 7.01, 16.84], [-1.75, 8.76, 16.84], [-1.75, 7.01, 17.68], [-1.75, 7.01, 18.65], [-3.5, 8.76, 19.12], [-3.5, 8.76, 20.08], [-3.5, 7.01, 20.93], [-1.75, 8.76, 20.93], [-1.75, 7.01, 21.77], [-1.79, 6.86, 22.72], [-2.71, 8.59, 23.24], [-3.2, 8.65, 24.07], [-3.54, 6.92, 24.87], [-1.72, 8.87, 25.37], [-2.45, 6.32, 26.44], [-1.6, 6.04, 26.86], [-3.5, 12.26, 6.88], [-3.5, 12.26, 7.83], [-3.5, 10.51, 8.67], [-1.75, 12.26, 8.67], [-1.75, 10.51, 9.52], [-1.76, 10.5, 10.47], [-3.51, 12.26, 10.95], [-3.5, 12.27, 11.91], [-3.5, 10.51, 12.75], [-1.75, 12.27, 12.75], [-1.75, 10.51, 13.6], [-1.75, 10.51, 14.56], [-3.5, 12.27, 15.03], [-3.5, 12.27, 16.0], [-3.5, 10.51, 16.84], [-1.75, 12.27, 16.84], [-1.75, 10.51, 17.68], [-1.75, 10.51, 18.65], [-3.5, 12.27, 19.12], [-3.5, 12.27, 20.08], [-3.5, 10.51, 20.93], [-1.75, 12.27, 20.93], [-1.75, 10.51, 21.77], [-1.83, 10.49, 22.72], [-4.12, 11.83, 23.15], [-3.8, 12.11, 24.01], [-3.51, 10.39, 24.82], [-1.89, 12.26, 24.48], [-1.73, 10.83, 25.67], [-2.14, 10.81, 26.56], [-0.0, 1.74, 6.88], [0.0, 1.75, 7.83], [-3.5, 14.01, 8.67], [-5.26, 8.76, 8.67], [-5.25, 7.01, 9.52], [-5.27, 7.0, 10.47], [-0.01, 1.75, 10.95], [-0.0, 1.75, 11.91], [0.0, 0.0, 12.75], [-5.26, 8.76, 12.75], [-5.26, 7.01, 13.6], [-5.26, 7.01, 14.56], [-0.0, 1.75, 15.03], [-0.0, 1.75, 16.0], [0.0, 0.0, 16.84], [-5.26, 8.76, 16.84], [-5.26, 7.01, 17.68], [-5.26, 7.01, 18.65], [-0.0, 1.75, 19.12], [-0.0, 1.75, 20.08], [0.0, 0.0, 20.93], [-5.26, 8.76, 20.93], [-5.26, 7.01, 21.77], [-4.92, 6.64, 22.59], [-0.48, 2.37, 22.93], [-0.11, 1.96, 23.72], [-0.0, 0.01, 23.7], [-5.17, 8.58, 23.56], [-5.44, 7.13, 24.83], [-5.71, 6.94, 25.75], [-0.0, 5.25, 6.88], [0.0, 5.25, 7.83], [0.0, 3.5, 8.67], [1.75, 5.25, 8.67], [-5.25, 10.51, 9.52], [1.74, 3.49, 10.47], [-0.01, 5.25, 10.95], [-0.0, 5.26, 11.91], [-0.0, 3.5, 12.75], [1.75, 5.26, 12.75], [1.75, 3.5, 13.6], [1.75, 3.5, 14.56], [-0.0, 5.26, 15.03], [-0.0, 5.26, 16.0], [-0.0, 3.5, 16.84], [1.75, 5.26, 16.84], [1.75, 3.5, 17.68], [1.75, 3.5, 18.65], [-0.0, 5.26, 19.12], [-0.0, 5.26, 20.08], [-0.0, 3.5, 20.93], [1.75, 5.26, 20.93], [1.75, 3.5, 21.77], [1.46, 3.61, 22.68], [0.08, 5.13, 23.56], [0.03, 5.2, 24.53], [0.04, 3.31, 25.24], [1.82, 5.27, 25.36], [-5.12, 9.75, 25.74], [-5.19, 8.8, 25.5], [-0.0, 8.75, 6.88], [0.0, 8.76, 7.83], [0.0, 7.01, 8.67], [1.75, 8.76, 8.67], [1.76, 7.01, 9.52], [1.74, 7.0, 10.47], [-0.01, 8.76, 10.95], [0.0, 8.76, 11.91], [-0.0, 7.01, 12.75], [1.75, 8.76, 12.75], [1.75, 7.01, 13.6], [1.75, 7.01, 14.56], [0.0, 8.76, 15.03], [0.0, 8.76, 16.0], [-0.0, 7.01, 16.84], [1.75, 8.76, 16.84], [1.75, 7.01, 17.68], [1.75, 7.01, 18.65], [0.0, 8.76, 19.12], [0.0, 8.76, 20.08], [-0.0, 7.01, 20.93], [1.75, 8.76, 20.93], [1.75, 7.01, 21.77], [1.46, 7.03, 22.68], [-0.46, 8.58, 23.29], [-0.16, 8.64, 24.2], [0.12, 6.99, 25.01], [-1.78, 1.79, 24.64], [1.81, 7.27, 25.83], [2.74, 7.37, 26.12], [-0.82, 6.72, 37.9], [-0.45, 9.34, 37.92], [-1.93, 4.08, 37.36], [-3.22, 6.21, 36.16], [-1.21, 8.01, 35.79], [-1.09, 10.5, 35.49], [-2.07, 4.06, 34.27], [-1.89, 6.59, 33.88], [-4.56, 6.02, 33.56], [-1.14, 10.44, 32.28], [-2.65, 5.19, 31.96], [-2.48, 7.7, 31.58], [-4.63, 5.96, 30.36], [-3.31, 3.8, 30.02], [-1.29, 5.58, 29.71], [-2.66, 7.6, 28.39], [-0.56, 9.33, 28.0], [-3.84, 5.0, 27.86], [-1.99, 11.39, 37.9], [-5.12, 7.01, 37.92], [-3.1, 8.75, 37.36], [-4.38, 10.88, 36.16], [-2.38, 12.68, 35.79], [-5.77, 8.17, 35.49], [-3.23, 8.74, 34.27], [-3.06, 11.27, 33.88], [1.28, 3.68, 33.56], [-5.81, 8.11, 32.28], [-3.8, 9.86, 31.95], [-3.64, 12.39, 31.58], [1.21, 3.64, 30.38], [-4.48, 8.47, 30.02], [-2.44, 10.2, 29.63], [-3.75, 12.3, 28.53], [-5.31, 7.08, 28.02], [-4.91, 9.71, 27.81], [0.34, 2.05, 37.9], [0.72, 4.67, 37.92], [2.74, 6.41, 37.36], [1.46, 8.55, 36.16], [-0.05, 3.33, 35.79], [0.08, 5.83, 35.49], [2.61, 6.4, 34.27], [-0.72, 1.92, 33.88], [0.12, 8.36, 33.56], [0.03, 5.77, 32.29], [2.04, 7.53, 31.96], [-1.3, 3.04, 31.59], [0.04, 8.31, 30.39], [1.35, 6.14, 30.04], [-0.16, 0.93, 29.66], [-1.44, 3.05, 28.41], [0.59, 4.78, 28.0], [1.07, 7.36, 27.86]], "relaxed_positions_A": [[-3.5, 5.25, 6.88], [-3.5, 5.25, 7.83], [0.0, 10.51, 8.67], [-1.75, 5.25, 8.67], [-1.75, 3.5, 9.52], [-1.76, 3.49, 10.47], [-3.51, 5.25, 10.95], [-3.5, 5.26, 11.91], [0.0, 10.51, 12.75], [-1.75, 5.26, 12.75], [-1.75, 3.5, 13.6], [-1.75, 3.5, 14.56], [-3.5, 5.26, 15.03], [-3.5, 5.26, 16.0], [0.0, 10.51, 16.84], [-1.75, 5.26, 16.84], [-1.75, 3.5, 17.68], [-1.75, 3.5, 18.65], [-3.5, 5.26, 19.12], [-3.5, 5.26, 20.08], [0.0, 10.51, 20.93], [-1.75, 5.26, 20.93], [-1.75, 3.5, 21.77], [-1.92, 3.65, 22.71], [-3.25, 5.26, 22.96], [-3.34, 5.17, 23.92], [-0.07, 10.46, 24.76], [-1.79, 5.04, 25.11], [-1.84, 3.32, 25.79], [-2.49, 2.93, 26.43], [-3.5, 8.75, 6.88], [-3.5, 8.76, 7.83], [-3.5, 7.01, 8.67], [-1.75, 8.76, 8.67], [-1.75, 7.01, 9.52], [-1.76, 7.0, 10.47], [-3.51, 8.76, 10.95], [-3.5, 8.76, 11.91], [-3.5, 7.01, 12.75], [-1.75, 8.76, 12.75], [-1.75, 7.01, 13.6], [-1.75, 7.01, 14.56], [-3.5, 8.76, 15.03], [-3.5, 8.76, 16.0], [-3.5, 7.01, 16.84], [-1.75, 8.76, 16.84], [-1.75, 7.01, 17.68], [-1.75, 7.01, 18.65], [-3.5, 8.76, 19.12], [-3.5, 8.76, 20.08], [-3.5, 7.01, 20.93], [-1.75, 8.76, 20.93], [-1.75, 7.01, 21.77], [-1.79, 6.85, 22.72], [-2.77, 8.52, 23.17], [-3.22, 8.57, 24.02], [-3.54, 6.88, 24.9], [-1.72, 8.79, 25.38], [-2.47, 6.34, 26.48], [-1.58, 6.14, 26.87], [-3.5, 12.26, 6.88], [-3.5, 12.26, 7.83], [-3.5, 10.51, 8.67], [-1.75, 12.26, 8.67], [-1.75, 10.51, 9.52], [-1.76, 10.5, 10.47], [-3.51, 12.26, 10.95], [-3.5, 12.27, 11.91], [-3.5, 10.51, 12.75], [-1.75, 12.27, 12.75], [-1.75, 10.51, 13.6], [-1.75, 10.51, 14.56], [-3.5, 12.27, 15.03], [-3.5, 12.27, 16.0], [-3.5, 10.51, 16.84], [-1.75, 12.27, 16.84], [-1.75, 10.51, 17.68], [-1.75, 10.51, 18.65], [-3.5, 12.27, 19.12], [-3.5, 12.27, 20.08], [-3.5, 10.51, 20.93], [-1.75, 12.27, 20.93], [-1.75, 10.51, 21.77], [-1.84, 10.48, 22.72], [-4.19, 11.87, 23.14], [-3.82, 12.08, 24.01], [-3.5, 10.32, 24.8], [-1.89, 12.2, 24.44], [-1.76, 10.68, 25.48], [-2.02, 10.85, 26.41], [-0.0, 1.74, 6.88], [0.0, 1.75, 7.83], [-3.5, 14.01, 8.67], [-5.26, 8.76, 8.67], [-5.25, 7.01, 9.52], [-5.27, 7.0, 10.47], [-0.01, 1.75, 10.95], [0.0, 1.75, 11.91], [0.0, 0.0, 12.75], [-5.26, 8.76, 12.75], [-5.26, 7.01, 13.6], [-5.26, 7.01, 14.56], [0.0, 1.75, 15.03], [0.0, 1.75, 16.0], [0.0, 0.0, 16.84], [-5.26, 8.76, 16.84], [-5.26, 7.01, 17.68], [-5.26, 7.01, 18.65], [0.0, 1.75, 19.12], [0.0, 1.75, 20.08], [0.0, 0.0, 20.93], [-5.26, 8.76, 20.93], [-5.26, 7.01, 21.77], [-5.12, 6.78, 22.69], [-0.47, 2.31, 22.96], [-0.11, 1.92, 23.76], [-0.14, -0.01, 24.16], [-5.21, 8.58, 23.87], [-5.42, 7.02, 24.91], [-5.59, 6.79, 25.86], [-0.0, 5.25, 6.88], [0.0, 5.25, 7.83], [0.0, 3.5, 8.67], [1.75, 5.25, 8.67], [-5.25, 10.51, 9.52], [1.74, 3.49, 10.47], [-0.01, 5.25, 10.95], [0.0, 5.26, 11.91], [0.0, 3.5, 12.75], [1.75, 5.26, 12.75], [1.75, 3.5, 13.6], [1.75, 3.5, 14.56], [0.0, 5.26, 15.03], [0.0, 5.26, 16.0], [0.0, 3.5, 16.84], [1.75, 5.26, 16.84], [1.75, 3.5, 17.68], [1.75, 3.5, 18.65], [0.0, 5.26, 19.12], [0.0, 5.26, 20.08], [0.0, 3.5, 20.93], [1.75, 5.26, 20.93], [1.75, 3.5, 21.77], [1.5, 3.49, 22.7], [0.17, 5.1, 23.62], [0.06, 5.16, 24.57], [0.06, 3.29, 25.36], [1.86, 5.18, 25.48], [-5.09, 9.73, 25.75], [-5.14, 8.75, 25.72], [-0.0, 8.75, 6.88], [0.0, 8.76, 7.83], [0.0, 7.01, 8.67], [1.75, 8.76, 8.67], [1.76, 7.01, 9.52], [1.74, 7.0, 10.47], [-0.01, 8.76, 10.95], [0.0, 8.76, 11.91], [0.0, 7.01, 12.75], [1.75, 8.76, 12.75], [1.75, 7.01, 13.6], [1.75, 7.01, 14.56], [0.0, 8.76, 15.03], [0.0, 8.76, 16.0], [0.0, 7.01, 16.84], [1.75, 8.76, 16.84], [1.75, 7.01, 17.68], [1.75, 7.01, 18.65], [0.0, 8.76, 19.12], [0.0, 8.76, 20.08], [0.0, 7.01, 20.93], [1.75, 8.76, 20.93], [1.75, 7.01, 21.77], [1.55, 7.1, 22.7], [-0.4, 8.45, 23.3], [-0.09, 8.55, 24.21], [0.18, 6.94, 25.15], [-1.75, 1.78, 24.74], [1.93, 7.23, 25.81], [2.79, 7.15, 26.29], [-0.81, 6.82, 38.02], [-0.43, 9.44, 38.04], [-1.92, 4.18, 37.48], [-3.2, 6.31, 36.28], [-1.2, 8.11, 35.9], [-1.08, 10.61, 35.6], [-2.06, 4.17, 34.39], [-1.88, 6.7, 33.99], [-4.54, 6.12, 33.67], [-1.15, 10.56, 32.36], [-2.63, 5.27, 32.07], [-2.45, 7.8, 31.7], [-4.56, 6.03, 30.45], [-3.28, 3.86, 30.12], [-1.27, 5.64, 29.8], [-2.64, 7.68, 28.45], [-0.54, 9.4, 28.08], [-3.72, 5.1, 27.96], [-1.98, 11.49, 38.02], [-5.11, 7.11, 38.04], [-3.09, 8.85, 37.48], [-4.37, 10.98, 36.28], [-2.37, 12.78, 35.9], [-5.75, 8.27, 35.6], [-3.22, 8.84, 34.39], [-3.05, 11.37, 33.99], [1.3, 3.79, 33.67], [-5.82, 8.23, 32.36], [-3.79, 9.95, 32.06], [-3.63, 12.47, 31.68], [1.26, 3.7, 30.46], [-4.44, 8.54, 30.11], [-2.43, 10.28, 29.77], [-3.72, 12.37, 28.58], [-5.29, 7.13, 28.08], [-4.81, 9.76, 27.89], [0.36, 2.15, 38.02], [0.73, 4.77, 38.04], [2.75, 6.52, 37.48], [1.47, 8.65, 36.28], [-0.03, 3.44, 35.9], [0.09, 5.93, 35.6], [2.62, 6.5, 34.39], [-0.71, 2.02, 33.99], [0.13, 8.46, 33.67], [0.03, 5.89, 32.37], [2.05, 7.61, 32.07], [-1.29, 3.12, 31.7], [0.1, 8.37, 30.46], [1.38, 6.2, 30.13], [-0.14, 0.99, 29.77], [-1.42, 3.14, 28.47], [0.66, 4.82, 28.1], [1.13, 7.43, 27.93]], "largest_force_eV_per_A": 0.036}, "notes_on_the_results": {"warnings": ["The slab of LiOH carries a field, by which its levels are put 0.14 eV lower at the interface than in its middle. The values are less sure for that.", "The joined cell has rearranged, moving an atom of H in LiOH by 2.1 Å, and another search could end elsewhere."]}, "run_times": ["structure search with the learned potential PET-MAD and D3 (234 atoms): 979 s on 16 vCPUs (AMD EPYC).", "r²SCAN+rVV10 potentials and edges of a bulk crystal in our DFT code (6 atoms): 3 s on 16 vCPUs (AMD EPYC).", "HSE06 band edges of a bulk crystal in our DFT code (6 atoms): 5 s on 16 vCPUs (AMD EPYC).", "r²SCAN+rVV10 relaxation of a slab in our DFT code (234 atoms): 1,210 s on 16 vCPUs (Intel Xeon).", "r²SCAN+rVV10 single point of a slab in our DFT code, 3 runs (54 to 234 atoms): 48 to 479 s each on 16 vCPUs (Intel Xeon).", "r²SCAN+rVV10 relaxation of a slab in our DFT code, 2 runs (54 to 180 atoms): 72 to 113 s each on 16 vCPUs (Intel Xeon)."]}